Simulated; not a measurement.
{"film": "amorphous In–Ga–Zn oxide (In:Ga:Zn = 3:2:1)", "defect": "one F in place of an O", "series": "F atoms in place of O in amorphous In–Ga–Zn oxide (In:Ga:Zn = 3:2:1), from site to site", "method": "Plane-wave PAW DFT in our DFT code, at the one k-point (¼, ¼, ¼) and at the film's own fixed lattice. r²SCAN found the structures, with the middle of a smooth cutoff at 330 eV in the searches and then at 540 eV. HSE06, DD-PBE0 and HISS are single points at those structures, at 510 eV. DD-PBE0 has 1/ε∞ = 0.267 of exact exchange, by the film's calculated ε∞, and HISS is a double range-separated hybrid. An even number of electrons was relaxed without spin, and then tested for a lower magnetic state in r²SCAN, but not in the hybrids. \"HSE06, relaxed\" is no single point, but has each structure converged again in HSE06. At each charge DFT relaxed starting structures about the site. Where a first round of those gave a form of the wanted sort, with an even number of electrons, a learned potential proposed more. The lowest form of that sort was taken, which needn't be the lowest in the cell. Where hops were searched, it then settled, step by step, into any lower minimum that it reaches with its charge kept, either over less than 0.2 eV or, if that minimum is no hop away, by a way no higher than its lowest hop. The film wasn't annealed about it. At +1 it's the ion F⁻ at the chosen O's site, or within 2.5 Å of it. At −1, r²SCAN searched for a form that traps two further electrons on metals, of which one lies within 4.2 Å of that site or of the ion. Where there is none, or the level (+1/−1) lies over the conduction edge, it's a shallow donor as far as this search shows, and any such trap is at most metastable. Its starts had the ion at or beside its site, so that form and level are for an ion that has had no time to diffuse away. Parting into a neutral vacancy and a distant ion is often lower, and is estimated apart, where both were calculated. That adds the vacancy's formation energy to that of the added ion that is its cell's lowest in r²SCAN, with no interaction or barrier. Charge 0 wasn't searched, since all three traps of one electron that we tested gave it to the band in a larger cell. A hop moves the defect by over 1.5 Å, or changes which anions are bonded to each other. It keeps its charge all the way, and in r²SCAN has a barrier back of at least 0.15 eV. Ways on which the charge leaves for a band weren't aimed at, and don't count. A move of under 2.5 Å counts only if the ion both loses a metal and gains one. Changing places with an O was hardly searched. A hop may only cross the void that it's in, and leaving that can take several times as much, so the lowest doesn't show how mobile it is. Its hops were aimed at places between the film's atoms. Most leave its own site vacant, though an O may move in. Those by way of a second vacancy, which may be far lower, weren't searched. A hop's barrier is r²SCAN's highest saddle over the start, with no zero-point energy or correction for images. Where it has several, those within 0.1 eV of that one were tested too, and some lower ones, as where its prefactor is large. Its rate adds the waiting time over any of them that lengthens the wait by a quarter or more in some method. An untested one may still be the slowest. A rate is along that one way, and counts no time in any minimum but the start. A hop's end may fall further. A single hop may be undone, so these aren't the activation energies of diffusion. Climbing-image nudged elastic bands (NEBs) ran towards the likeliest neighbouring minima. A saddle was sought at each hump, and any that converged was relaxed down both sides, until saddles, or NEBs with no hump, joined the two ends, or a few rounds had run. The lowest hops found are given, with each sort of end in turn. Rates are from harmonic transition-state theory with quantum modes and no thermal expansion, times Skodje and Truhlar's tunnelling factor for a parabolic barrier. A prefactor is one saddle's rate divided by exp(−barrier/kT), so it includes the zero-point energy, which the barrier leaves out. Every method's rate has r²SCAN's prefactor, in which any other mode within 15 cm⁻¹ of zero counts as 15. The modes are the whole cell's, at the lower cutoff. Structures and charges are r²SCAN's. A way that was still unjoined after a few rounds of NEBs was dropped, unless those put it under every joined hop, in which case more were run. In, Ga and Zn count as bonded to O, F or N within 2.65, 2.35 and 2.5 Å, and to Cl within 0.35 more. Two anions are bonded within 2.1 Å, or 2.3 with Cl. A metal's count of O leaves out an added O₂. Its bond to O is broken or made if it passes that length by 0.15 Å on both sides.", "film's_making": "The film is modelled by 8 cubic, periodic and stoichiometric cells of 174 atoms, with no surface and no hydrogen of their own. A learned potential cooled each from a melt, at 10 K/ps from 1,900 to 700 K, at no pressure. r²SCAN relaxed the cells to zero pressure, though a cube keeps a shear stress of about 1 GPa, and aged them: it put a vacancy (neutral, and +2) or a proton at each O, or a hydride beside each metal atom, relaxed, undid that and relaxed again, and kept any form that was over 0.04 eV lower with no O–O or metal–metal bond. A wider search can still find lower ones. A sputtered or ALD film isn't made so, and its structure may differ.", "known_errors": "At 14 sites of seven such defects in two compositions, r²SCAN's search was repeated with about twice the starts and paths. Two, of F and Cl in an O's place, found lower starts and hadn't ended. Of the others' 14 lowest barriers, eight stayed within 0.05 eV, and six fell, by 3 to 23%, so a lower hop is often missed. Converged again in cells four times as large, in r²SCAN at the lower cutoff, 13 barriers moved by 0.06 eV (root mean square; 4% of their mean), and one of them by about 20%. Another, which moves 26 atoms, didn't converge there. At the same structures, 94 r²SCAN barriers, none of them O₂'s, differed in VASP by 0.05 eV (root mean square; 4% of their mean), and the oxide ion's by 9%. Against the RPA at the same structures, 131 barriers of F, Cl, N₂ and the oxide ion differed by 8% in r²SCAN, 4% in HSE06, 5% in DD-PBE0 and 14% in HISS (root mean squares, over their mean of 1.3 eV). These defects' prefactors weren't tested, and nor was the harmonic approximation.", "lab_check": "We know of no measured barrier or rate that is surely this defect's, so these values are unchecked.", "cell": {"atoms": "In36 Ga24 Zn12 O102", "side_Å": 13.09, "film's_density_g/cm³": 6.15}, "site": "cell 6, site 108 (InGa2), an O that was chosen at random, apart from its cell's others", "charges": [{"charge": "+1", "start": {"it_is": "a fluoride ion", "its_anions": [{"atom": "F", "its_metals_(and_how_many_O_each_has)": "Ga at 1.94 Å (3 O), Ga at 1.99 Å (3 O)", "Bader_charge_e": -0.79}]}, "search": "18 relaxations at neighbouring places, 13 NEBs and 11 saddles, some of which may be the same", "hops": [{"hop": "F moves to another place", "its_move_Å": 2.01, "its_metals": {"kept": "none", "lost": "Ga2", "gained": "In2"}, "from_its_site_at_the_start_and_the_end_Å": [0.2, 2.0], "an_O_ends_within_1_Å_of_where_it_was": false, "saddles_on_the_way": 3, "film's_change": {"furthest_move": "F by 2.01 Å", "move_over_0.5_Å": "1 F, 4 O and 2 Ga", "bonds_broken": "3 In–O, 1 Ga–O and 1 Zn–O", "bonds_made": "3 In–O and 2 Ga–O"}, "saddle": {"its_unstable_mode_moves_most": "Ga", "its_anions": [{"atom": "F", "its_metals_(and_how_many_O_each_has)": "In at 2.10 Å (5 O), In at 2.18 Å (5 O), Ga at 2.25 Å (3 O)", "Bader_charge_e": -0.79}], "atoms_within_3.5_Å_of_the_moving_F_xyz": "F 0.00 0.00 0.00; In -1.14 -1.31 -1.18; In 2.02 0.80 -0.25; Ga -0.73 1.61 1.40; O 1.05 1.64 1.49; O -1.30 2.37 -0.14; O -0.22 -2.73 0.06; O -2.75 -0.02 -0.62; O 1.91 0.52 -2.35; O -1.16 -0.04 -2.96; O 2.71 -1.47 -0.80; Ga 1.52 -2.96 -0.68", "imaginary_wavenumber_cm⁻¹": 63}, "end": {"it_is": "a fluoride ion", "its_anions": [{"atom": "F", "its_metals_(and_how_many_O_each_has)": "In at 2.04 Å (5 O), In at 2.06 Å (5 O)", "Bader_charge_e": -0.77}]}, "end_over_the_start_eV": {"r²SCAN": 1.19, "HSE06": 1.27, "DD-PBE0": 1.27, "HISS": 1.3, "HSE06, relaxed": 1.28}, "barrier_eV": {"r²SCAN": 1.4, "HSE06": 1.54, "DD-PBE0": 1.55, "HISS": 1.67, "HSE06, relaxed": 1.56}, "barrier's_range_across_methods": {"eV": 0.27, "percent_of_their_mean": 17}, "zero-point_change_eV": -0.03, "rates": {"100 °C": {"prefactor_THz": 40.0, "log10_of_the_rate_per_second": {"r²SCAN": -5.3, "HSE06": -7.2, "DD-PBE0": -7.4, "HISS": -8.9, "HSE06, relaxed": -7.4}, "range_in_decades": 3.6}, "250 °C": {"prefactor_THz": 38.0, "log10_of_the_rate_per_second": {"r²SCAN": 0.1, "HSE06": -1.3, "DD-PBE0": -1.4, "HISS": -2.5, "HSE06, relaxed": -1.4}, "range_in_decades": 2.6}, "400 °C": {"prefactor_THz": 37.0, "log10_of_the_rate_per_second": {"r²SCAN": 3.1, "HSE06": 2.0, "DD-PBE0": 1.9, "HISS": 1.1, "HSE06, relaxed": 1.9}, "range_in_decades": 2.0}}}], "barriers_of_the_other_hops_that_were_found,_in_r²SCAN_at_the_lower_cutoff_eV": [1.74, 1.78, 1.89, 2.2, 2.7]}], "note_on_the_runs": "A run of rough relaxations has up to four, with the time of all and the steps of the longest.", "run_times": ["rough r²SCAN relaxations of a search, in our DFT code, 5 runs (174 atoms): 441 to 1,073 s each on 4 vCPUs (AMD EPYC).", "rough r²SCAN bands, with their saddles and descents, in our DFT code, 13 runs (174 atoms): 297 to 2,915 s each on 4 vCPUs (AMD EPYC, Intel Xeon).", "r²SCAN saddle search and single point, in our DFT code (174 atoms): 425 s on 8 vCPUs (Intel Xeon).", "single points in HSE06, DD-PBE0, HISS, with the search for lower states, in our DFT code, 2 runs (174 atoms): 40 s each on one H100.", "HSE06 saddle search and single point, in our DFT code (174 atoms): 61 s on one H100.", "r²SCAN relaxation and single point, in our DFT code (174 atoms): 355 s on 8 vCPUs (Intel Xeon).", "HSE06 relaxation and single point, in our DFT code (174 atoms): 26 s on one H100.", "the whole cell's rough r²SCAN force constants, by finite differences, in our DFT code, 2 runs (174 atoms): 223 to 225 s each on one H100."]}